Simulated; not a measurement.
{"material": "Fd-3m Lu₂Sn₂O₇(110) on F-43m VFeSb(110)", "family": "junctions of semiconductors and insulators", "design": {"substrate": "VFeSb", "film": "Lu2Sn2O7", "fit": 1}, "method": "One abrupt interface between two stoichiometric slabs in vacuum, at 0 K, with the film strained to the substrate. Indices are on the axes of each space group's standard setting. Each crystal was relaxed beforehand in r²SCAN+rVV10 in VASP. The learned potential PET-MAD ranked its faces and endings, and with D3 chose the arrangement, and but for magnetic metals and some other magnets set the film's thinning and inner displacements and each slab's far face, which DFT holds as they are. r²SCAN+rVV10 in our DFT code (PAW, 480 eV, dipole correction) relaxed up to 6 Å on each side of the interface, and the same atoms of each slab alone, for up to three pairs of endings. The values are those of the pair with the highest work of separation less the cost of its two cuts, which is the potential's less what the bare slabs gain in DFT. Band edges are those of the unstrained bulk crystals in HSE06, plus any spin–orbit shift from r²SCAN in VASP, lined up by the atoms' potentials in each slab's middle, and followed to the interface along any field there.", "check_against_measurements": {"summary": "The valence offsets were compared with published measurements on 103 pairs, whatever face was measured, and the conduction offsets on 40, many of them derived from measured gaps. They were 0.91 and 0.93 eV off (root mean square). Half of the valence offsets were within 0.38 eV, but 19 missed by over 1 eV, and the worst by 3.9 eV. Sorted afterwards, those with a face that is said to be made neutral by a partly filled plane, or with a warning of a field, did no better than predicting no change, and those with a gap of over 6 eV were about 1.2 eV off. The work and the dipole are unchecked. About a fifth of the library was added after this comparison: most of its magnets, ordered alloys and semimetals, every crystal of over 24 atoms, and those with Pr, Nd or a noble gas.", "properties": {"valence offset": {"bar": "missed, with a mean error in a change of 0.92 eV, against a bar of 0.35 and 1.76 for predicting no change", "least_change_taken_as_resolved": "0.95 eV"}, "conduction offset": {"bar": "missed, with a mean error in a change of 0.70 eV, against a bar of 0.35 and 1.42 for predicting no change", "least_change_taken_as_resolved": "0.95 eV"}}}, "known_limit": "Where our DFT code holds a lanthanide's 4f shell in the core, it uses pslibrary's PAW files with an added f projector. That projector was set by agreement with VASP, so a repeat in VASP isn't wholly independent. Our DFT code often warns that a k-mesh, which is shifted off Γ, lacks the crystal's symmetry. For 107 bulk crystals with that warning, the HSE06 gaps were within 0.1 eV of VASP's. Its effect on the slabs is untested.", "warnings": ["The 4f electrons of Lu are held in the core, as for a trivalent atom, by pslibrary's PAW files with an added f projector that was set by agreement with VASP.", "Nothing tests how far the two crystals would react in time, or whether this interface could be grown. Other faces, endings or oxygen contents can give very different values."], "caution": "Some of these results are doubtful; see the notes after them.", "substrate": {"formula": "VFeSb", "space_group": "F-43m", "lattice_lengths_A": [5.738, 5.738, 5.738], "face": "(110)", "cells_in_the_ending": 1, "outer_planes_before_relaxing": "VFeSb, VFeSb at 2.0 Å", "on_the_relaxed_bare_face": "each element's outermost atom lies at a depth of 0.0 Å for Sb, 0.5 Å for Fe and 0.5 Å for V", "hse06_gap_eV": 1.44, "r2scan_rvv10_gap_without_spin_orbit_coupling_eV": 0.6, "spin_orbit_coupling_included": true, "bare_ionisation_energy_eV": 4.92, "bare_electron_affinity_eV": 3.47}, "film": {"formula": "Lu2Sn2O7", "space_group": "Fd-3m", "lattice_lengths_A": [10.24, 10.24, 10.24], "face": "(110)", "cells_in_the_ending": 1, "outer_planes_before_relaxing": "LuSnO₂, O₂ at 0.5 Å, Lu₂Sn₂O₆ at 2.0 Å (the cut goes through a plane of Lu₂Sn₂O₄, and leaves it partly filled, with LuSnO₂)", "on_the_relaxed_bare_face": "each element's outermost atom lies at a depth of 0.0 Å for O, 0.2 Å for Sn and 0.3 Å for Lu", "note": "The lattice lengths are the unstrained crystal's, and the bare levels the strained film's.", "hse06_gap_eV": 4.45, "r2scan_rvv10_gap_without_spin_orbit_coupling_eV": 3.46, "spin_orbit_coupling_included": true, "bare_ionisation_energy_eV": 7.31, "bare_electron_affinity_eV": 2.86}, "fit": "1 cell of Lu₂Sn₂O₇(110) on 3 of VFeSb(110), with [1-10] along [1-1-2], in 69.9 Å² and 209 atoms; the film is strained by −2.9% and −2.9% in the plane and +2.5% along its normal", "values": {"valence_offset_eV": -1.74, "conduction_offset_eV": 1.27, "work_of_separation_J_per_m2": 1.69, "shortest_distance_across_A": 1.78, "interface_dipole_eV": 0.65, "alignment": "straddling (type I), with the lower conduction edge in VFeSb and the higher valence edge in VFeSb"}, "standard_errors": {}, "definitions": {"valence_offset_eV": "The film's valence edge less the substrate's.", "conduction_offset_eV": "The film's conduction edge less the substrate's.", "work_of_separation_J_per_m2": "The energy to part the interface into two relaxed slabs, with the film still strained.", "shortest_distance_across_A": "The shortest distance between an atom of the substrate and one of the film.", "interface_dipole_eV": "How far joining raises the film's levels against the substrate's, from where a common vacuum level puts them."}, "search": ["the learned potential PET-MAD, with D3's dispersion, relaxed 32 placings, and has a work of separation of 1.38 J/m² for this one", "VFeSb ends, before relaxing and in one cell of its face, in VFeSb, VFeSb at 2.0 Å", "Lu₂Sn₂O₇ ends, before relaxing and in one cell of its face, in LuSnO₂, O₂ at 0.5 Å, Lu₂Sn₂O₆ at 2.0 Å (the cut goes through a plane of Lu₂Sn₂O₄, and leaves it partly filled, with LuSnO₂)"], "other_endings": [], "bonding": "shortest distance across 1.78 Å (O–V, the film's atom first); contacts within 1.17 times their covalent radii and 0.7 Å of both atoms' shortest: O–V 2.9 per nm² at 1.78–1.86 Å, O–Fe 4.3 per nm² at 1.99–2.07 Å, Sn–Fe 2.9 per nm² at 2.67 Å, Lu–Sb 1.4 per nm² at 2.84 Å, Sn–Sb 1.4 per nm² at 3.23 Å, Sn–V 1.4 per nm² at 3.27 Å", "structure": {"cell_A": [[4.058, 5.738, 0.0], [-8.115, 5.738, 0.0], [0.0, 0.0, 56.0]], "symbols": "V Fe Sb V Fe Sb V Fe Sb V Fe Sb V Fe Sb V Fe Sb V Fe Sb V Fe Sb V Fe Sb V Fe Sb V Fe Sb V Fe Sb V Fe Sb V Fe Sb V Fe Sb V Fe Sb V Fe Sb V Fe Sb V Fe Sb V Fe Sb V Fe Sb V Fe Sb V Fe Sb V Fe Sb V Fe Sb V Fe Sb V Fe Sb V Fe Sb V Fe Sb V Fe Sb V Fe Sb V Fe Sb V Fe Sb O O Lu Sn O O Lu Lu Sn Sn O O O O O O O O O O Lu Lu Sn Sn O O O O Lu Lu Sn Sn O O O O O O O O O O Lu Lu Sn Sn O O O O Lu Lu Sn Sn O O O O O O O O O O Lu Lu Sn Sn O O O O Lu Lu Sn Sn O O O O O O O O O O Lu Lu Sn Sn O O O O Lu Lu Sn Sn O O O O O O O O Lu Sn O O", "substrate_atoms": 99, "positions_from_the_learned_potential_A": [[-4.06, 5.59, 7.86], [-2.03, 9.94, 7.86], [-4.06, 8.42, 7.44], [-2.03, 8.59, 9.56], [-4.06, 7.09, 9.64], [-2.03, 5.71, 9.77], [-4.06, 5.7, 11.76], [-2.03, 10.01, 11.77], [-4.06, 8.56, 11.66], [-2.03, 8.61, 13.74], [-4.06, 7.17, 13.74], [-2.03, 5.74, 13.74], [-4.06, 5.74, 15.77], [-6.09, 4.3, 15.77], [-4.06, 8.61, 15.77], [-2.03, 8.61, 17.79], [-4.06, 7.17, 17.79], [-2.03, 5.74, 17.79], [-4.06, 5.74, 19.82], [-6.09, 4.3, 19.82], [-4.06, 8.61, 19.82], [-2.03, 8.61, 21.85], [-4.06, 7.17, 21.85], [-2.03, 5.74, 21.85], [-4.04, 5.72, 23.86], [-6.07, 4.29, 23.84], [-4.02, 8.61, 23.84], [-2.09, 8.62, 25.9], [-4.04, 7.17, 25.9], [-2.04, 5.69, 25.97], [-4.12, 5.61, 27.82], [-6.16, 4.39, 27.81], [-4.01, 8.44, 28.13], [-4.06, 11.33, 7.86], [2.03, 4.2, 7.86], [-0.0, 2.68, 7.44], [-6.09, 8.59, 9.56], [-0.0, 1.35, 9.64], [-6.09, 5.71, 9.77], [-4.06, 11.43, 11.76], [2.03, 4.27, 11.77], [-0.0, 2.83, 11.66], [-6.09, 8.61, 13.74], [0.0, 1.43, 13.74], [-6.09, 5.74, 13.74], [0.0, 0.0, 15.77], [2.03, 4.3, 15.77], [-0.0, 2.87, 15.77], [2.03, 2.87, 17.79], [-0.0, 1.43, 17.79], [-6.09, 5.74, 17.79], [0.0, 0.0, 19.82], [2.03, 4.3, 19.82], [-0.0, 2.87, 19.82], [2.03, 2.87, 21.85], [-0.0, 1.43, 21.85], [-6.09, 5.74, 21.85], [-0.02, 0.03, 23.89], [2.04, 4.28, 23.9], [-0.02, 2.89, 23.87], [-5.91, 8.63, 25.84], [-0.01, 1.38, 25.79], [-6.09, 5.77, 25.83], [-3.95, 11.37, 28.02], [2.26, 4.47, 28.1], [0.17, 3.1, 27.44], [-0.0, 5.59, 7.86], [-2.03, 4.2, 7.86], [-0.0, 8.42, 7.44], [-2.03, 2.85, 9.56], [-0.0, 7.09, 9.64], [2.03, 5.71, 9.77], [0.0, 5.7, 11.76], [-2.03, 4.27, 11.77], [-0.0, 8.56, 11.66], [-2.03, 2.87, 13.74], [0.0, 7.17, 13.74], [2.03, 5.74, 13.74], [-0.0, 5.74, 15.77], [-2.03, 4.3, 15.77], [-4.06, 2.87, 15.77], [-2.03, 2.87, 17.79], [-0.0, 7.17, 17.79], [2.03, 5.74, 17.79], [-0.0, 5.74, 19.82], [-2.03, 4.3, 19.82], [-4.06, 2.87, 19.82], [-2.03, 2.87, 21.85], [-0.0, 7.17, 21.85], [2.03, 5.74, 21.85], [-0.01, 5.75, 23.9], [-2.06, 4.32, 23.88], [-0.01, 8.59, 23.89], [-2.16, 2.84, 25.99], [-0.04, 7.16, 25.9], [2.02, 5.73, 25.94], [-0.12, 5.79, 28.06], [-2.15, 4.06, 27.94], [-0.26, 8.51, 28.04], [0.01, 5.63, 48.56], [-2.09, 2.66, 48.56], [0.1, 3.34, 48.27], [1.9, 6.37, 48.36], [-0.14, 0.97, 48.21], [2.25, 4.35, 48.21], [-2.89, 3.32, 46.52], [-0.87, 6.16, 46.52], [-7.05, 6.14, 46.69], [-4.92, 9.14, 46.69], [-0.65, 3.87, 46.43], [-0.78, 8.26, 46.45], [-3.11, 9.91, 46.85], [-6.13, 7.74, 47.34], [1.45, 6.69, 46.46], [-3.0, 5.53, 46.66], [0.07, 1.07, 45.06], [-5.83, 5.62, 45.12], [-4.03, 8.17, 45.12], [2.22, 4.12, 45.06], [-1.84, 9.02, 44.81], [0.05, 3.37, 44.49], [2.21, 6.15, 44.7], [-3.89, 6.16, 44.93], [0.3, 5.65, 44.35], [-2.03, 6.7, 44.42], [-3.78, 4.23, 44.41], [-2.01, 2.38, 44.35], [-4.89, 8.99, 42.87], [-6.89, 6.15, 42.86], [-0.9, 6.21, 42.83], [-2.94, 3.32, 42.83], [-2.87, 9.74, 42.87], [1.15, 2.59, 42.8], [-1.15, 4.22, 42.79], [-0.65, 8.17, 42.83], [-4.61, 6.67, 42.93], [2.94, 5.63, 42.88], [-2.0, 6.7, 41.23], [0.24, 5.67, 41.23], [-2.03, 2.43, 41.22], [-3.79, 4.2, 41.23], [0.13, 3.31, 40.99], [-1.9, 9.05, 40.99], [-3.92, 6.18, 40.99], [2.16, 6.18, 40.99], [-5.84, 5.66, 40.75], [0.02, 0.96, 40.75], [2.3, 4.2, 40.75], [-4.06, 8.17, 40.75], [-2.91, 3.31, 39.13], [-0.88, 6.18, 39.13], [-6.97, 6.18, 39.13], [-4.94, 9.05, 39.13], [-0.86, 4.01, 39.13], [-0.91, 8.35, 39.13], [-3.17, 9.95, 39.13], [1.41, 2.4, 39.13], [1.45, 6.66, 39.13], [-3.21, 5.7, 39.13], [0.02, 0.96, 37.51], [-5.84, 5.67, 37.52], [-4.06, 8.17, 37.51], [2.29, 4.2, 37.52], [-1.9, 9.05, 37.28], [0.13, 3.31, 37.28], [2.16, 6.18, 37.28], [-3.92, 6.18, 37.28], [0.24, 5.66, 37.04], [-2.0, 6.7, 37.04], [-3.79, 4.2, 37.04], [-2.03, 2.43, 37.04], [-4.91, 9.02, 35.47], [-6.92, 6.15, 35.52], [-0.9, 6.21, 35.45], [-2.94, 3.31, 35.44], [-2.89, 9.75, 35.43], [1.15, 2.58, 35.45], [-1.14, 4.22, 35.45], [-0.66, 8.18, 35.42], [-4.65, 6.69, 35.36], [2.93, 5.67, 35.31], [-2.09, 6.7, 33.88], [0.27, 5.72, 33.86], [-2.06, 2.38, 33.86], [-3.79, 4.26, 33.88], [0.04, 3.38, 33.78], [-1.85, 9.02, 33.56], [-3.98, 6.2, 33.4], [2.18, 6.17, 33.43], [-5.92, 5.61, 33.19], [-0.04, 1.15, 32.93], [2.14, 4.16, 33.09], [-4.07, 8.23, 33.21], [-2.94, 3.4, 31.83], [-0.99, 6.22, 31.87], [-7.0, 6.04, 31.53], [-4.91, 9.11, 31.57], [-0.77, 3.99, 31.96], [-0.83, 8.32, 31.86], [-3.11, 9.85, 31.28], [-6.17, 7.73, 30.97], [1.4, 6.76, 31.58], [-3.14, 5.62, 31.62], [-0.04, 0.83, 29.81], [2.12, 4.39, 30.14], [0.17, 3.31, 30.23], [1.88, 6.62, 29.63], [-0.6, 5.52, 29.75], [-1.99, 3.01, 29.73]], "relaxed_positions_A": [[-4.06, 5.59, 7.86], [-2.03, 9.94, 7.86], [-4.06, 8.42, 7.44], [-2.03, 8.59, 9.56], [-4.06, 7.09, 9.64], [-2.03, 5.71, 9.77], [-4.06, 5.7, 11.76], [-2.03, 10.01, 11.77], [-4.06, 8.56, 11.66], [-2.03, 8.61, 13.74], [-4.06, 7.17, 13.74], [-2.03, 5.74, 13.74], [-4.06, 5.74, 15.77], [-6.09, 4.3, 15.77], [-4.06, 8.61, 15.77], [-2.03, 8.61, 17.79], [-4.06, 7.17, 17.79], [-2.03, 5.74, 17.79], [-4.06, 5.74, 19.82], [-6.09, 4.3, 19.82], [-4.06, 8.61, 19.82], [-2.03, 8.61, 21.85], [-4.06, 7.17, 21.85], [-2.03, 5.74, 21.85], [-4.07, 5.75, 23.9], [-6.07, 4.34, 23.92], [-4.02, 8.63, 23.85], [-2.06, 8.65, 25.93], [-4.02, 7.23, 25.92], [-2.08, 5.72, 25.96], [-4.02, 5.72, 28.08], [-5.99, 4.51, 28.08], [-3.93, 8.53, 28.12], [-4.06, 11.33, 7.86], [2.03, 4.2, 7.86], [-0.0, 2.68, 7.44], [-6.09, 8.59, 9.56], [-0.0, 1.35, 9.64], [-6.09, 5.71, 9.77], [-4.06, 11.43, 11.76], [2.03, 4.27, 11.77], [-0.0, 2.83, 11.66], [-6.09, 8.61, 13.74], [0.0, 1.43, 13.74], [-6.09, 5.74, 13.74], [0.0, 0.0, 15.77], [2.03, 4.3, 15.77], [0.0, 2.87, 15.77], [2.03, 2.87, 17.79], [0.0, 1.43, 17.79], [-6.09, 5.74, 17.79], [0.0, 0.0, 19.82], [2.03, 4.3, 19.82], [0.0, 2.87, 19.82], [2.03, 2.87, 21.85], [0.0, 1.43, 21.85], [-6.09, 5.74, 21.85], [0.01, 0.03, 23.91], [2.06, 4.3, 23.89], [0.02, 2.89, 23.86], [-5.9, 8.65, 25.87], [-0.02, 1.4, 25.8], [-6.06, 5.79, 25.97], [-4.03, 11.43, 28.0], [2.27, 4.46, 28.03], [0.09, 3.19, 27.43], [-0.0, 5.59, 7.86], [-2.03, 4.2, 7.86], [-0.0, 8.42, 7.44], [-2.03, 2.85, 9.56], [-0.0, 7.09, 9.64], [2.03, 5.71, 9.77], [0.0, 5.7, 11.76], [-2.03, 4.27, 11.77], [-0.0, 8.56, 11.66], [-2.03, 2.87, 13.74], [0.0, 7.17, 13.74], [2.03, 5.74, 13.74], [0.0, 5.74, 15.77], [-2.03, 4.3, 15.77], [-4.06, 2.87, 15.77], [-2.03, 2.87, 17.79], [0.0, 7.17, 17.79], [2.03, 5.74, 17.79], [0.0, 5.74, 19.82], [-2.03, 4.3, 19.82], [-4.06, 2.87, 19.82], [-2.03, 2.87, 21.85], [0.0, 7.17, 21.85], [2.03, 5.74, 21.85], [-0.01, 5.74, 23.89], [-2.04, 4.3, 23.92], [-0.03, 8.62, 23.86], [-2.09, 2.85, 25.85], [-0.04, 7.2, 25.9], [2.03, 5.74, 25.92], [-0.14, 5.88, 27.89], [-2.16, 4.4, 28.22], [-0.09, 8.64, 27.94], [-0.15, 5.69, 48.41], [-2.25, 2.72, 48.41], [-0.06, 3.41, 48.12], [1.74, 6.44, 48.21], [-0.3, 1.04, 48.06], [2.09, 4.41, 48.06], [-3.05, 3.38, 46.36], [-1.03, 6.22, 46.36], [-7.21, 6.2, 46.53], [-5.08, 9.21, 46.53], [-0.81, 3.93, 46.28], [-0.94, 8.33, 46.3], [-3.27, 9.98, 46.7], [-6.29, 7.81, 47.19], [1.29, 6.75, 46.31], [-3.16, 5.59, 46.51], [-0.09, 1.13, 44.91], [-5.99, 5.69, 44.97], [-4.19, 8.23, 44.97], [2.06, 4.19, 44.91], [-2.0, 9.08, 44.66], [-0.11, 3.44, 44.34], [2.05, 6.21, 44.54], [-4.05, 6.23, 44.77], [0.14, 5.71, 44.2], [-2.19, 6.76, 44.26], [-3.94, 4.29, 44.26], [-2.17, 2.45, 44.19], [-5.05, 9.05, 42.71], [-7.05, 6.22, 42.7], [-1.06, 6.27, 42.68], [-3.1, 3.38, 42.67], [-3.03, 9.8, 42.72], [0.99, 2.65, 42.64], [-1.31, 4.28, 42.63], [-0.81, 8.24, 42.67], [-4.77, 6.73, 42.77], [2.78, 5.7, 42.72], [-2.16, 6.77, 41.07], [0.08, 5.73, 41.07], [-2.19, 2.49, 41.07], [-3.95, 4.26, 41.07], [-0.03, 3.38, 40.83], [-2.06, 9.11, 40.83], [-4.08, 6.25, 40.83], [2.0, 6.25, 40.84], [-6.01, 5.73, 40.6], [-0.14, 1.03, 40.6], [2.14, 4.26, 40.59], [-4.22, 8.23, 40.6], [-3.07, 3.38, 38.98], [-1.04, 6.24, 38.98], [-7.13, 6.24, 38.98], [-5.1, 9.11, 38.98], [-1.02, 4.07, 38.98], [-1.07, 8.42, 38.98], [-3.33, 10.02, 38.98], [1.25, 2.47, 38.98], [1.29, 6.73, 38.98], [-3.37, 5.76, 38.98], [-0.14, 1.03, 37.36], [-6.0, 5.73, 37.36], [-4.22, 8.23, 37.36], [2.13, 4.26, 37.36], [-2.06, 9.12, 37.12], [-0.03, 3.38, 37.12], [2.0, 6.25, 37.12], [-4.08, 6.25, 37.12], [0.08, 5.73, 36.89], [-2.16, 6.77, 36.89], [-3.95, 4.26, 36.88], [-2.19, 2.49, 36.89], [-5.03, 9.07, 35.3], [-7.17, 6.27, 35.33], [-1.02, 6.27, 35.27], [-3.09, 3.37, 35.29], [-3.01, 9.84, 35.24], [1.05, 2.69, 35.42], [-1.28, 4.27, 35.31], [-0.83, 8.25, 35.29], [-4.86, 6.71, 35.16], [2.74, 5.63, 35.26], [-2.18, 6.72, 33.67], [0.21, 5.8, 33.74], [-2.2, 2.45, 33.71], [-3.93, 4.31, 33.74], [-0.05, 3.37, 33.71], [-2.03, 9.14, 33.29], [-4.09, 6.24, 33.24], [2.18, 6.21, 33.37], [-5.81, 5.5, 32.54], [0.03, 1.18, 33.36], [2.03, 4.17, 33.06], [-4.17, 8.25, 33.11], [-3.0, 3.42, 31.8], [-1.05, 6.22, 31.78], [-6.17, 5.56, 30.53], [-5.09, 9.12, 31.5], [-0.79, 4.01, 31.85], [-0.88, 8.32, 31.73], [-3.35, 9.89, 31.27], [-6.27, 7.63, 30.88], [1.37, 6.77, 31.52], [-3.15, 5.61, 31.46], [-0.19, 0.87, 29.61], [1.89, 4.38, 30.07], [0.12, 3.04, 30.26], [1.77, 6.57, 29.59], [-1.07, 5.59, 29.38], [-2.07, 3.01, 29.74]], "largest_force_eV_per_A": 0.066}, "notes_on_the_results": {"warnings": ["The slab of VFeSb carries a field, by which its levels are put 0.20 eV lower at the interface than in its middle. The values are less sure for that.", "Alone, the slab of VFeSb has states deep in its gap, as a face that isn't fully reconstructed does. Its bare levels, the dipole and the work may therefore be far from a real surface's, and so may the line-up where the crystals hardly bond.", "In the slab of Lu₂Sn₂O₇, the elements' potentials have shifted from the bulk's by amounts that differ by 0.31 eV, and their mean places its edges.", "Lu₂Sn₂O₇'s bare levels, and so the dipole, are those of its partly filled plane, and may be far from a real surface's. So may the line-up, where the crystals hardly bond.", "The joined cell has next to no gap in r²SCAN, so the offsets depend on how the states there are filled.", "The joined cell has rearranged, moving an atom of Sn in Lu₂Sn₂O₇ by 1.6 Å, and another search could end elsewhere.", "The crystals have begun to react or mix, and the values include that. These atoms have lost at least half of their shortest bonds to their own crystal, and are bonded to the other: 1 O of Lu₂Sn₂O₇ (from Sn to V).", "Relaxation hadn't settled in the joined cell (0.07 eV/Å)."]}, "run_times": ["structure search with the learned potential PET-MAD and D3 (209 atoms): 823 s on 16 vCPUs (AMD EPYC).", "r²SCAN+rVV10 potentials and edges of a bulk crystal in our DFT code (3 atoms): 7 s on 16 vCPUs (Intel Xeon).", "HSE06 band edges of a bulk crystal in our DFT code (3 atoms): 13 s on 16 vCPUs (AMD EPYC).", "r²SCAN+rVV10 potentials and edges of a bulk crystal in our DFT code (22 atoms): 13 s on 16 vCPUs (Intel Xeon).", "HSE06 band edges of a bulk crystal in our DFT code (22 atoms): 126 s on 60 vCPUs (AMD EPYC).", "r²SCAN+rVV10 relaxation of a slab in our DFT code, 4 runs (110 to 209 atoms): 394 to 13,158 s each on 16 vCPUs (Intel Xeon).", "r²SCAN+rVV10 single point of a slab in our DFT code, 2 runs (110 to 209 atoms): 226 to 9,634 s each on 16 vCPUs (Intel Xeon).", "r²SCAN+rVV10 relaxation of a slab in our DFT code (99 atoms): 217 s on 16 vCPUs (Intel Xeon).", "r²SCAN+rVV10 single point of a slab in our DFT code (99 atoms): 190 s on 16 vCPUs (Intel Xeon)."]}